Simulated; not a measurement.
{"material": "P-3m1 ZrTe₂(0001) on I-42d ZnSiAs₂(110)", "family": "metals on semiconductors and insulators", "design": {"substrate": "ZnSiAs2", "film": "ZrTe2", "fit": 1}, "method": "One abrupt interface between two stoichiometric slabs in vacuum, at 0 K, with the film strained to the substrate. Indices are on the axes of each space group's standard setting. Each crystal was relaxed beforehand in r²SCAN+rVV10 in VASP. The learned potential PET-MAD ranked its faces and endings, and with D3 chose the arrangement, and but for magnetic metals and some other magnets set the film's thinning and inner displacements and each slab's far face, which DFT holds as they are. r²SCAN+rVV10 in our DFT code (PAW, 480 eV, dipole correction) relaxed up to 6 Å on each side of the interface, and the same atoms of each slab alone, for up to three pairs of endings. The values are those of the pair with the highest work of separation less the cost of its two cuts, which is the potential's less what the bare slabs gain in DFT. Band edges are those of the unstrained bulk crystals in HSE06, plus any spin–orbit shift from r²SCAN in VASP, lined up by the atoms' potentials in each slab's middle, and followed to the interface along any field there.", "check_against_measurements": {"summary": "The barriers were compared with published measurements on 249 pairs, whatever face was measured and with a pair's two barriers related by its measured gap, and were 0.45 eV off for electrons and 0.53 for holes (root mean square), with the largest misses on wide gaps. Their differences between two substrates under one metal beat predicting none, though for electrons only narrowly without the gaps of over 5 eV, but those between two metals on one substrate didn't: they were 0.44 eV off against 0.38, though 70% of those measured at 0.2 eV or more had the right sign. The works were compared with those of 62 pairs, mostly from liquid drops on ceramics or glass and then raised by 28% (the median by which the solid metals' calculated surface energies exceed their liquids' measured surface tensions), and were 0.76 J/m² too high on average, most of all on nitrides, SiC and diamond, and their differences were worse than predicting none (1.04 against 0.54 J/m²). The dipole is unchecked. Where two metals' barriers were calculated to differ by 0.65 eV or more, the measured difference was typically a third of that, so a ranking of metals is the calculation's, and may not hold in real contacts. The 25 electron barriers that were calculated at 0.6 eV or less, with 1.5 eV or more for holes, were 0.5 eV too low on average. About a fifth of the library was added after this comparison: most of its magnets, ordered alloys and semimetals, every crystal of over 24 atoms, and those with Pr, Nd or a noble gas. Eleven electron barriers with those metals, seven of them Cr's, were then 0.77 eV off, or 0.43 without Cr on BN, which was 2.2 eV too low. Three more were stopped unfinished.", "properties": {"electron barrier": {"bar": "missed, with an error in a change of substrate of 0.63 eV, against a bar of 0.40 and 1.31 for predicting no change", "least_change_taken_as_resolved": "0.65 eV"}, "hole barrier": {"bar": "missed, with an error in a change of substrate of 0.80 eV, against a bar of 0.40 and 1.71 for predicting no change", "least_change_taken_as_resolved": "0.8 eV"}}, "failed": {"a barrier's change between two metals on one substrate": "an error of 0.44 eV, against a bar of 0.40 and 0.38 for predicting no change", "work of separation": "an error in a change of 1.04 J/m², against a bar of 0.45 and 0.54 for predicting no change"}}, "known_limit": "Against measurements of liquid metals on crystals with a gap, this method's works of separation did worse than predicting no change. They are those of ideal, clean faces, and can be many times the measured ones, above all on diamond, SiC and nitrides. Our DFT code often warns that a k-mesh, which is shifted off Γ, lacks the crystal's symmetry. For 107 bulk crystals with that warning, the HSE06 gaps were within 0.1 eV of VASP's. Its effect on the slabs is untested.", "warnings": ["Nothing tests how far the two crystals would react in time, or whether this interface could be grown. Other faces, endings or oxygen contents can give very different values."], "caution": "Some of these results are doubtful; see the notes after them.", "substrate": {"formula": "ZnSiAs2", "space_group": "I-42d", "lattice_lengths_A": [5.592, 5.592, 10.902], "face": "(110)", "cells_in_the_ending": 1, "outer_planes_before_relaxing": "ZnSiAs₂, ZnSiAs₂ at 2.0 Å", "on_the_relaxed_bare_face": "each element's outermost atom lies at a depth of 0.0 Å for As, 0.8 Å for Zn and 0.9 Å for Si", "hse06_gap_eV": 1.69, "r2scan_rvv10_gap_without_spin_orbit_coupling_eV": 1.37, "spin_orbit_coupling_included": true, "bare_ionisation_energy_eV": 5.37, "bare_electron_affinity_eV": 3.67}, "film": {"formula": "ZrTe2", "space_group": "P-3m1", "lattice_lengths_A": [3.989, 3.989, 6.779], "face": "(0001)", "cells_in_the_ending": 1, "outer_planes_before_relaxing": "Te, Zr at 1.8 Å", "on_the_relaxed_bare_face": "each element's outermost atom lies at a depth of 0.0 Å for Te and 1.8 Å for Zr", "note": "The lattice lengths are the unstrained crystal's, and the bare levels the strained film's.", "bare_work_function_eV": 4.92}, "fit": "10 cells of ZrTe₂(0001) on 3 of ZnSiAs₂(110), with [1-100] along [1-11], in 129.3 Å² and 204 atoms; the film is strained by −1.8% and −4.4% in the plane and +2.5% along its normal", "values": {"electron_barrier_eV": 1.2, "hole_barrier_eV": 0.49, "work_of_separation_J_per_m2": 0.25, "shortest_distance_across_A": 3.55, "interface_dipole_eV": 0.04}, "standard_errors": {}, "definitions": {"electron_barrier_eV": "The substrate's conduction edge less the Fermi level.", "hole_barrier_eV": "The Fermi level less the substrate's valence edge.", "work_of_separation_J_per_m2": "The energy to part the interface into two relaxed slabs, with the film still strained.", "shortest_distance_across_A": "The shortest distance between an atom of the substrate and one of the film.", "interface_dipole_eV": "How far joining raises the film's levels against the substrate's, from where a common vacuum level puts them."}, "search": ["the learned potential PET-MAD, with D3's dispersion, relaxed 32 placings, and has a work of separation of 0.26 J/m² for this one", "ZnSiAs₂ ends, before relaxing and in one cell of its face, in ZnSiAs₂, ZnSiAs₂ at 2.0 Å", "ZrTe₂ ends, before relaxing and in one cell of its face, in Te, Zr at 1.8 Å"], "other_endings": [], "bonding": "shortest distance across 3.55 Å (Te–As, the film's atom first); contacts within 1.17 times their covalent radii and 0.7 Å of both atoms' shortest: none", "structure": {"cell_A": [[6.734, 0.0, 0.0], [0.462, 19.204, 0.0], [0.0, 0.0, 50.4]], "symbols": "As Zn Si As As Zn Si As As Zn Si As As Zn Si As As Zn Si As As Zn Si As As Zn Si As As Zn Si As As Zn Si As As Zn Si As As Zn Si As As Zn Si As As Zn Si As As Zn Si As As Zn Si As As Zn Si As As Zn Si As As Zn Si As As Zn Si As As Zn Si As As Zn Si As As Zn Si As As Zn Si As As Zn Si As As Zn Si As As Zn Si As As Zn Si As As Zn Si As As Zn Si As As Zn Si As As Zn Si As As Zn Si As As Zn Si As As Zn Si As As Zn Si As As Zn Si As Te Zr Te Te Zr Te Te Zr Te Te Zr Te Te Zr Te Te Zr Te Te Zr Te Te Zr Te Te Zr Te Te Zr Te Te Zr Te Te Zr Te Te Zr Te Te Zr Te Te Zr Te Te Zr Te Te Zr Te Te Zr Te Te Zr Te Te Zr Te", "substrate_atoms": 144, "positions_from_the_learned_potential_A": [[1.37, 3.94, 7.09], [6.03, 3.01, 7.89], [4.12, 18.83, 7.92], [5.73, 0.6, 7.4], [2.27, 0.79, 9.39], [2.26, 3.27, 9.34], [0.5, 19.19, 9.43], [4.59, 4.02, 9.53], [5.69, 0.82, 11.38], [3.38, 0.01, 11.45], [5.69, 3.18, 11.44], [1.19, 3.96, 11.46], [4.56, 3.96, 13.36], [6.73, 0.0, 13.41], [2.32, 3.2, 13.41], [2.29, 0.84, 13.46], [1.25, 4.04, 15.33], [5.69, 3.2, 15.38], [3.37, 0.0, 15.38], [5.6, 0.76, 15.43], [2.23, 0.76, 17.31], [2.32, 3.2, 17.36], [6.73, 0.0, 17.36], [4.61, 4.04, 17.41], [5.66, 0.84, 19.29], [3.37, 0.0, 19.34], [5.69, 3.2, 19.34], [1.19, 3.96, 19.39], [4.56, 3.96, 21.27], [6.73, 0.0, 21.32], [2.32, 3.2, 21.32], [2.29, 0.84, 21.37], [1.25, 4.04, 23.24], [5.69, 3.2, 23.29], [3.37, 0.0, 23.29], [5.6, 0.76, 23.34], [2.23, 0.76, 25.23], [2.33, 3.21, 25.25], [7.19, 19.19, 25.26], [4.63, 4.02, 25.31], [5.64, 0.82, 27.18], [3.31, 0.08, 27.34], [5.71, 3.19, 27.27], [1.2, 4.01, 27.3], [4.65, 3.8, 29.3], [0.75, 19.03, 28.88], [2.58, 2.83, 28.76], [2.4, 0.74, 29.57], [6.01, 10.34, 7.09], [3.94, 9.41, 7.89], [1.56, 6.02, 7.92], [3.63, 7.0, 7.4], [0.18, 7.2, 9.39], [6.91, 9.67, 9.34], [4.68, 6.39, 9.43], [2.5, 10.42, 9.53], [3.59, 7.22, 11.38], [1.29, 6.41, 11.45], [3.59, 9.58, 11.44], [5.83, 10.36, 11.46], [2.47, 10.36, 13.36], [4.64, 6.4, 13.41], [6.96, 9.6, 13.41], [0.2, 7.24, 13.46], [5.89, 10.44, 15.33], [3.6, 9.6, 15.38], [1.28, 6.4, 15.38], [3.51, 7.16, 15.43], [6.88, 7.16, 17.31], [6.96, 9.6, 17.36], [4.64, 6.4, 17.36], [2.52, 10.44, 17.41], [3.57, 7.24, 19.29], [1.28, 6.4, 19.34], [3.6, 9.6, 19.34], [5.83, 10.36, 19.39], [2.47, 10.36, 21.27], [4.64, 6.4, 21.32], [6.96, 9.6, 21.32], [0.2, 7.24, 21.37], [5.89, 10.44, 23.24], [3.6, 9.6, 23.29], [1.28, 6.4, 23.29], [3.51, 7.16, 23.34], [6.88, 7.16, 25.24], [0.25, 9.62, 25.25], [4.64, 6.38, 25.25], [2.55, 10.43, 25.3], [3.56, 7.23, 27.17], [1.23, 6.48, 27.35], [3.64, 9.6, 27.25], [5.87, 10.41, 27.31], [2.59, 10.21, 29.28], [4.97, 6.22, 28.85], [0.52, 9.23, 28.76], [0.34, 7.15, 29.58], [3.92, 16.74, 7.09], [1.85, 15.82, 7.89], [6.21, 12.43, 7.92], [1.54, 13.4, 7.4], [4.82, 13.6, 9.39], [4.82, 16.07, 9.34], [2.59, 12.79, 9.43], [0.41, 16.83, 9.53], [1.5, 13.62, 11.38], [5.94, 12.81, 11.45], [1.5, 15.99, 11.44], [3.74, 16.76, 11.46], [7.11, 16.76, 13.36], [2.55, 12.8, 13.41], [4.87, 16.0, 13.41], [4.85, 13.64, 13.46], [3.8, 16.84, 15.33], [1.51, 16.0, 15.38], [5.92, 12.8, 15.38], [1.42, 13.56, 15.43], [4.79, 13.56, 17.31], [4.87, 16.0, 17.36], [2.55, 12.8, 17.36], [0.43, 16.84, 17.41], [1.48, 13.64, 19.29], [5.92, 12.8, 19.34], [1.51, 16.0, 19.34], [3.74, 16.76, 19.39], [7.11, 16.76, 21.27], [2.55, 12.8, 21.32], [4.87, 16.0, 21.32], [4.85, 13.64, 21.37], [3.8, 16.84, 23.24], [1.51, 16.0, 23.29], [5.92, 12.8, 23.29], [1.42, 13.56, 23.34], [4.79, 13.56, 25.24], [4.89, 16.01, 25.25], [2.55, 12.79, 25.26], [0.46, 16.82, 25.31], [1.47, 13.64, 27.18], [5.87, 12.89, 27.37], [1.55, 16.0, 27.27], [3.78, 16.81, 27.3], [0.51, 16.61, 29.32], [2.89, 12.63, 28.85], [5.16, 15.65, 28.78], [4.97, 13.58, 29.59], [1.43, 4.32, 43.31], [0.25, 2.41, 41.47], [2.49, 2.43, 39.65], [1.41, 4.33, 36.38], [0.23, 2.45, 34.49], [2.48, 2.53, 32.69], [1.52, 8.16, 43.31], [0.34, 6.25, 41.47], [2.58, 6.27, 39.65], [1.48, 8.2, 36.46], [0.33, 6.3, 34.6], [2.56, 6.35, 32.75], [4.84, 6.24, 43.31], [3.66, 4.33, 41.47], [5.9, 4.35, 39.65], [4.82, 6.26, 36.43], [3.65, 4.39, 34.56], [5.9, 4.45, 32.73], [1.61, 12.0, 43.31], [0.44, 10.09, 41.47], [2.67, 10.11, 39.65], [1.57, 12.09, 36.43], [0.39, 10.14, 34.65], [2.62, 10.14, 32.83], [4.93, 10.08, 43.31], [3.76, 8.17, 41.47], [5.99, 8.19, 39.65], [4.88, 10.15, 36.46], [3.72, 8.21, 34.65], [5.94, 8.25, 32.82], [1.7, 15.84, 43.31], [0.53, 13.93, 41.47], [2.77, 13.95, 39.65], [1.66, 15.93, 36.33], [0.48, 13.98, 34.55], [2.71, 13.96, 32.7], [5.03, 13.92, 43.31], [3.85, 12.01, 41.47], [6.09, 12.03, 39.65], [4.98, 14.02, 36.38], [3.8, 12.07, 34.6], [6.04, 12.03, 32.77], [1.33, 0.48, 43.31], [0.62, 17.77, 41.47], [2.86, 17.79, 39.65], [1.32, 0.52, 36.3], [0.59, 17.83, 34.46], [2.83, 17.82, 32.63], [5.12, 17.76, 43.31], [3.94, 15.85, 41.47], [6.18, 15.87, 39.65], [5.09, 17.83, 36.3], [3.89, 15.9, 34.51], [6.13, 15.88, 32.69], [4.75, 2.4, 43.31], [3.57, 0.49, 41.47], [5.81, 0.51, 39.65], [4.74, 2.42, 36.33], [3.55, 0.53, 34.45], [5.79, 0.57, 32.6]], "relaxed_positions_A": [[1.37, 3.94, 7.09], [6.03, 3.01, 7.89], [4.12, 18.83, 7.92], [5.73, 0.6, 7.4], [2.27, 0.79, 9.39], [2.26, 3.27, 9.34], [0.5, 19.19, 9.43], [4.59, 4.02, 9.53], [5.69, 0.82, 11.38], [3.38, 0.01, 11.45], [5.69, 3.18, 11.44], [1.19, 3.96, 11.46], [4.56, 3.96, 13.36], [6.73, 0.0, 13.41], [2.32, 3.2, 13.41], [2.29, 0.84, 13.46], [1.25, 4.04, 15.33], [5.69, 3.2, 15.38], [3.37, 0.0, 15.38], [5.6, 0.76, 15.43], [2.23, 0.76, 17.31], [2.32, 3.2, 17.36], [6.73, 0.0, 17.36], [4.61, 4.04, 17.41], [5.66, 0.84, 19.29], [3.37, 0.0, 19.34], [5.69, 3.2, 19.34], [1.19, 3.96, 19.39], [4.56, 3.96, 21.27], [6.73, 0.0, 21.32], [2.32, 3.2, 21.32], [2.29, 0.84, 21.37], [1.25, 4.04, 23.24], [5.69, 3.2, 23.29], [3.37, 0.0, 23.29], [5.6, 0.76, 23.34], [2.23, 0.76, 25.23], [2.33, 3.21, 25.26], [7.19, 19.19, 25.26], [4.63, 4.02, 25.32], [5.65, 0.82, 27.18], [3.32, 0.09, 27.34], [5.7, 3.18, 27.27], [1.19, 4.02, 27.32], [4.65, 3.78, 29.3], [0.79, 19.01, 28.86], [2.58, 2.81, 28.73], [2.43, 0.73, 29.58], [6.01, 10.34, 7.09], [3.94, 9.41, 7.89], [1.56, 6.02, 7.92], [3.63, 7.0, 7.4], [0.18, 7.2, 9.39], [6.91, 9.67, 9.34], [4.68, 6.39, 9.43], [2.5, 10.42, 9.53], [3.59, 7.22, 11.38], [1.29, 6.41, 11.45], [3.59, 9.58, 11.44], [5.83, 10.36, 11.46], [2.47, 10.36, 13.36], [4.64, 6.4, 13.41], [6.96, 9.6, 13.41], [0.2, 7.24, 13.46], [5.89, 10.44, 15.33], [3.6, 9.6, 15.38], [1.28, 6.4, 15.38], [3.51, 7.16, 15.43], [6.88, 7.16, 17.31], [6.96, 9.6, 17.36], [4.64, 6.4, 17.36], [2.52, 10.44, 17.41], [3.57, 7.24, 19.29], [1.28, 6.4, 19.34], [3.6, 9.6, 19.34], [5.83, 10.36, 19.39], [2.47, 10.36, 21.27], [4.64, 6.4, 21.32], [6.96, 9.6, 21.32], [0.2, 7.24, 21.37], [5.89, 10.44, 23.24], [3.6, 9.6, 23.29], [1.28, 6.4, 23.29], [3.51, 7.16, 23.34], [6.87, 7.16, 25.23], [0.25, 9.61, 25.26], [4.64, 6.38, 25.25], [2.55, 10.43, 25.31], [3.57, 7.22, 27.17], [1.23, 6.5, 27.35], [3.63, 9.59, 27.25], [5.85, 10.42, 27.32], [2.59, 10.19, 29.27], [4.99, 6.2, 28.84], [0.51, 9.21, 28.74], [0.34, 7.15, 29.61], [3.92, 16.74, 7.09], [1.85, 15.82, 7.89], [6.21, 12.43, 7.92], [1.54, 13.4, 7.4], [4.82, 13.6, 9.39], [4.82, 16.07, 9.34], [2.59, 12.79, 9.43], [0.41, 16.83, 9.53], [1.5, 13.62, 11.38], [5.94, 12.81, 11.45], [1.5, 15.99, 11.44], [3.74, 16.76, 11.46], [7.11, 16.76, 13.36], [2.55, 12.8, 13.41], [4.87, 16.0, 13.41], [4.85, 13.64, 13.46], [3.8, 16.84, 15.33], [1.51, 16.0, 15.38], [5.92, 12.8, 15.38], [1.42, 13.56, 15.43], [4.79, 13.56, 17.31], [4.87, 16.0, 17.36], [2.55, 12.8, 17.36], [0.43, 16.84, 17.41], [1.48, 13.64, 19.29], [5.92, 12.8, 19.34], [1.51, 16.0, 19.34], [3.74, 16.76, 19.39], [7.11, 16.76, 21.27], [2.55, 12.8, 21.32], [4.87, 16.0, 21.32], [4.85, 13.64, 21.37], [3.8, 16.84, 23.24], [1.51, 16.0, 23.29], [5.92, 12.8, 23.29], [1.42, 13.56, 23.34], [4.79, 13.56, 25.24], [4.9, 16.01, 25.26], [2.55, 12.79, 25.25], [0.46, 16.83, 25.32], [1.48, 13.63, 27.18], [5.88, 12.9, 27.37], [1.54, 16.0, 27.27], [3.77, 16.82, 27.31], [0.51, 16.59, 29.3], [2.9, 12.61, 28.84], [5.16, 15.64, 28.76], [4.98, 13.57, 29.61], [1.42, 4.32, 43.25], [0.24, 2.4, 41.42], [2.48, 2.42, 39.59], [1.41, 4.33, 36.38], [0.24, 2.46, 34.5], [2.48, 2.54, 32.7], [1.51, 8.16, 43.25], [0.33, 6.24, 41.42], [2.57, 6.26, 39.59], [1.48, 8.2, 36.46], [0.33, 6.31, 34.61], [2.56, 6.35, 32.76], [4.83, 6.24, 43.25], [3.65, 4.32, 41.42], [5.89, 4.34, 39.59], [4.82, 6.26, 36.43], [3.66, 4.39, 34.57], [5.89, 4.46, 32.73], [1.6, 12.0, 43.25], [0.42, 10.08, 41.42], [2.66, 10.1, 39.59], [1.57, 12.09, 36.43], [0.39, 10.14, 34.66], [2.62, 10.14, 32.82], [4.92, 10.08, 43.25], [3.74, 8.16, 41.42], [5.98, 8.18, 39.59], [4.88, 10.15, 36.46], [3.72, 8.22, 34.65], [5.95, 8.26, 32.82], [1.69, 15.84, 43.25], [0.52, 13.92, 41.42], [2.75, 13.94, 39.59], [1.66, 15.92, 36.33], [0.47, 13.97, 34.55], [2.72, 13.96, 32.7], [5.01, 13.92, 43.25], [3.84, 12.0, 41.42], [6.07, 12.02, 39.59], [4.98, 14.0, 36.38], [3.8, 12.06, 34.6], [6.05, 12.04, 32.76], [1.32, 0.47, 43.25], [0.61, 17.76, 41.42], [2.85, 17.78, 39.59], [1.32, 0.51, 36.3], [0.58, 17.82, 34.46], [2.83, 17.83, 32.64], [5.11, 17.76, 43.25], [3.93, 15.84, 41.42], [6.17, 15.86, 39.59], [5.09, 17.82, 36.31], [3.89, 15.9, 34.51], [6.13, 15.88, 32.69], [4.74, 2.39, 43.25], [3.56, 0.48, 41.42], [5.8, 0.5, 39.59], [4.74, 2.41, 36.33], [3.55, 0.54, 34.46], [5.79, 0.58, 32.62]], "largest_force_eV_per_A": 0.026}, "notes_on_the_results": {"warnings": ["ZrTe₂ has few states at its Fermi level, which its faces, strain or doping can therefore move, and it's calculated without spin–orbit coupling."]}, "run_times": ["structure search with the learned potential PET-MAD and D3 (204 atoms): 395 s on 16 vCPUs (AMD EPYC).", "r²SCAN+rVV10 potentials and edges of a bulk crystal in our DFT code (8 atoms): 8 s on 16 vCPUs (AMD EPYC).", "HSE06 band edges of a bulk crystal in our DFT code (8 atoms): 18 s on 16 vCPUs (Intel Xeon).", "r²SCAN+rVV10 relaxation of a slab in our DFT code, 3 runs (60 to 204 atoms): 102 to 902 s each on 16 vCPUs (Intel Xeon).", "r²SCAN+rVV10 single point of a slab in our DFT code (204 atoms): 308 s on 60 vCPUs (AMD EPYC).", "r²SCAN+rVV10 single point of a slab in our DFT code, 2 runs (60 to 144 atoms): 153 to 503 s each on 16 vCPUs (Intel Xeon)."]}